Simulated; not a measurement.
{"material": "Fm-3m CaS(100) on I4₁/amd TaBO₄(110)", "family": "junctions of semiconductors and insulators", "design": {"substrate": "TaBO4", "film": "CaS", "fit": 1}, "method": "One abrupt interface between two stoichiometric slabs in vacuum, at 0 K, with the film strained to the substrate. Indices are on the axes of each space group's standard setting. Each crystal was relaxed beforehand in r²SCAN+rVV10 in VASP. The learned potential PET-MAD ranked its faces and endings, and with D3 chose the arrangement, and but for magnetic metals and some other magnets set the film's thinning and inner displacements and each slab's far face, which DFT holds as they are. r²SCAN+rVV10 in our DFT code (PAW, 480 eV, dipole correction) relaxed up to 6 Å on each side of the interface, and the same atoms of each slab alone, for up to three pairs of endings. The values are those of the pair with the highest work of separation less the cost of its two cuts, which is the potential's less what the bare slabs gain in DFT. Band edges are those of the unstrained bulk crystals in HSE06, plus any spin–orbit shift from r²SCAN in VASP, lined up by the atoms' potentials in each slab's middle, and followed to the interface along any field there.", "check_against_measurements": {"summary": "The valence offsets were compared with published measurements on 103 pairs, whatever face was measured, and the conduction offsets on 40, many of them derived from measured gaps. They were 0.91 and 0.93 eV off (root mean square). Half of the valence offsets were within 0.38 eV, but 19 missed by over 1 eV, and the worst by 3.9 eV. Sorted afterwards, those with a face that is said to be made neutral by a partly filled plane, or with a warning of a field, did no better than predicting no change, and those with a gap of over 6 eV were about 1.2 eV off. The work and the dipole are unchecked. About a fifth of the library was added after this comparison: most of its magnets, ordered alloys and semimetals, every crystal of over 24 atoms, and those with Pr, Nd or a noble gas.", "properties": {"valence offset": {"bar": "missed, with a mean error in a change of 0.92 eV, against a bar of 0.35 and 1.76 for predicting no change", "least_change_taken_as_resolved": "0.95 eV"}, "conduction offset": {"bar": "missed, with a mean error in a change of 0.70 eV, against a bar of 0.35 and 1.42 for predicting no change", "least_change_taken_as_resolved": "0.95 eV"}}}, "known_limit": "Our DFT code often warns that a k-mesh, which is shifted off Γ, lacks the crystal's symmetry. For 107 bulk crystals with that warning, the HSE06 gaps were within 0.1 eV of VASP's. Its effect on the slabs is untested.", "warnings": ["Nothing tests how far the two crystals would react in time, or whether this interface could be grown. Other faces, endings or oxygen contents can give very different values."], "substrate": {"formula": "TaBO4", "space_group": "I4_1/amd", "lattice_lengths_A": [6.203, 6.203, 5.486], "face": "(110)", "cells_in_the_ending": 1, "outer_planes_before_relaxing": "O₂, TaB at 0.8 Å, O₂ at 1.6 Å, O₂ at 2.2 Å", "on_the_relaxed_bare_face": "each element's outermost atom lies at a depth of 0.0 Å for O, 0.7 Å for B and 1.3 Å for Ta", "hse06_gap_eV": 5.29, "r2scan_rvv10_gap_without_spin_orbit_coupling_eV": 4.11, "spin_orbit_coupling_included": true, "bare_ionisation_energy_eV": 9.38, "bare_electron_affinity_eV": 4.08}, "film": {"formula": "CaS", "space_group": "Fm-3m", "lattice_lengths_A": [5.684, 5.684, 5.684], "face": "(100)", "cells_in_the_ending": 1, "outer_planes_before_relaxing": "CaS, CaS at 2.8 Å", "on_the_relaxed_bare_face": "each element's outermost atom lies at a depth of 0.0 Å for S and 0.1 Å for Ca", "note": "The lattice lengths are the unstrained crystal's, and the bare levels the strained film's.", "hse06_gap_eV": 3.4, "r2scan_rvv10_gap_without_spin_orbit_coupling_eV": 2.75, "spin_orbit_coupling_included": false, "bare_ionisation_energy_eV": 5.43, "bare_electron_affinity_eV": 2.04}, "fit": "6 cells of CaS(100) on 4 of TaBO₄(110), with [001] along [001], in 96.3 Å² and 276 atoms; the film is strained by +2.9% and −3.5% in the plane and +0.4% along its normal", "values": {"valence_offset_eV": 2.73, "conduction_offset_eV": 0.83, "work_of_separation_J_per_m2": 0.52, "shortest_distance_across_A": 2.22, "interface_dipole_eV": -1.21, "alignment": "staggered (type II), with the lower conduction edge in TaBO₄ and the higher valence edge in CaS"}, "standard_errors": {}, "definitions": {"valence_offset_eV": "The film's valence edge less the substrate's.", "conduction_offset_eV": "The film's conduction edge less the substrate's.", "work_of_separation_J_per_m2": "The energy to part the interface into two relaxed slabs, with the film still strained.", "shortest_distance_across_A": "The shortest distance between an atom of the substrate and one of the film.", "interface_dipole_eV": "How far joining raises the film's levels against the substrate's, from where a common vacuum level puts them."}, "search": ["the learned potential PET-MAD, with D3's dispersion, relaxed 32 placings, and has a work of separation of 0.55 J/m² for this one", "TaBO₄ ends, before relaxing and in one cell of its face, in O₂, TaB at 0.8 Å, O₂ at 1.6 Å, O₂ at 2.2 Å", "CaS ends, before relaxing and in one cell of its face, in CaS, CaS at 2.8 Å"], "other_endings": [], "bonding": "shortest distance across 2.22 Å (Ca–O, the film's atom first); contacts within 1.17 times their covalent radii and 0.7 Å of both atoms' shortest: Ca–O 7.3 per nm² at 2.22–2.64 Å, S–Ta 2.1 per nm² at 2.62–2.71 Å, Ca–B 1.0 per nm² at 2.81 Å, Ca–Ta 1.0 per nm² at 3.64 Å", "structure": {"cell_A": [[2.909, 4.652, 0.0], [-14.875, 9.303, 0.0], [0.0, 0.0, 50.4]], "symbols": "O O Ta B O O O O Ta B O O O O Ta B O O O O Ta B O O O O Ta B O O O O Ta B O O O O Ta B O O O O Ta B O O O O Ta B O O O O Ta B O O O O Ta B O O O O Ta B O O O O Ta B O O O O Ta B O O O O Ta B O O O O Ta B O O O O Ta B O O O O Ta B O O O O Ta B O O O O Ta B O O O O Ta B O O O O Ta B O O O O Ta B O O O O Ta B O O O O Ta B O O O O Ta B O O O O Ta B O O O O Ta B O O O O Ta B O O O O Ta B O O O O Ta B O O O O Ta B O O Ca S Ca S Ca S Ca S Ca S Ca S Ca S Ca S Ca S Ca S Ca S Ca S Ca S Ca S Ca S Ca S Ca S Ca S Ca S Ca S Ca S Ca S Ca S Ca S Ca S Ca S Ca S Ca S Ca S Ca S Ca S Ca S Ca S Ca S Ca S Ca S Ca S Ca S Ca S Ca S Ca S Ca S", "substrate_atoms": 192, "positions_from_the_learned_potential_A": [[-3.54, 5.69, 6.96], [-8.41, 8.25, 6.95], [-4.85, 4.65, 7.94], [-8.57, 6.98, 7.69], [-4.64, 6.7, 8.57], [-7.34, 7.26, 8.59], [-6.25, 5.03, 9.28], [-5.72, 8.93, 9.29], [-5.98, 6.98, 10.04], [-7.44, 4.65, 10.07], [-7.59, 5.88, 10.85], [-4.38, 8.08, 10.84], [-6.96, 8.08, 11.45], [-5.0, 5.88, 11.45], [-8.57, 6.98, 12.24], [-4.85, 4.65, 12.24], [-8.29, 8.9, 13.02], [-3.68, 5.05, 13.02], [-4.81, 7.38, 13.65], [-7.16, 6.58, 13.65], [-7.44, 4.65, 14.43], [-5.98, 6.98, 14.43], [-6.14, 8.21, 15.22], [-5.83, 5.75, 15.22], [-3.24, 5.75, 15.84], [-8.73, 8.21, 15.84], [-4.85, 4.65, 16.63], [-8.57, 6.98, 16.63], [-4.57, 6.58, 17.41], [-7.39, 7.38, 17.41], [-6.26, 5.05, 18.03], [-5.7, 8.9, 18.03], [-5.98, 6.98, 18.82], [-7.44, 4.65, 18.82], [-7.59, 5.87, 19.62], [-4.38, 8.07, 19.63], [-6.99, 8.09, 20.21], [-5.01, 5.88, 20.26], [-8.59, 7.0, 21.0], [-4.84, 4.65, 21.01], [-8.36, 8.9, 21.77], [-3.62, 5.04, 21.78], [-4.76, 7.22, 22.55], [-7.2, 6.63, 22.43], [-4.63, 9.26, 23.06], [-6.07, 6.92, 23.34], [-6.04, 8.22, 24.04], [-6.27, 5.62, 24.13], [-8.72, 5.69, 6.96], [-10.67, 12.91, 6.95], [-7.12, 9.3, 7.94], [-10.83, 11.63, 7.69], [-9.81, 6.7, 8.57], [-9.6, 11.91, 8.59], [-8.51, 9.68, 9.28], [-10.9, 8.93, 9.29], [-11.16, 6.98, 10.04], [-9.7, 9.3, 10.07], [-9.85, 10.53, 10.85], [-9.55, 8.08, 10.84], [-12.14, 8.08, 11.45], [-7.27, 10.53, 11.45], [-10.83, 11.63, 12.24], [-7.12, 9.3, 12.24], [-13.46, 8.9, 13.02], [-5.94, 9.7, 13.02], [-9.98, 7.38, 13.65], [-9.42, 11.23, 13.65], [-9.7, 9.3, 14.43], [-8.25, 11.63, 14.43], [-11.31, 8.21, 15.22], [-8.09, 10.4, 15.22], [-8.41, 5.75, 15.84], [-10.99, 12.86, 15.84], [-7.12, 9.3, 16.63], [-10.83, 11.63, 16.63], [-9.75, 6.58, 17.41], [-9.66, 12.03, 17.41], [-8.53, 9.7, 18.03], [-10.88, 8.9, 18.03], [-8.25, 11.63, 18.82], [-9.7, 9.3, 18.82], [-9.86, 10.52, 19.61], [-9.55, 8.07, 19.6], [-12.13, 8.08, 20.25], [-7.31, 10.54, 20.24], [-10.82, 11.62, 21.02], [-7.2, 9.3, 20.99], [-13.45, 8.9, 21.83], [-5.99, 9.68, 21.77], [-9.91, 7.29, 22.5], [-9.47, 11.2, 22.46], [-9.82, 9.28, 23.26], [-8.24, 11.48, 23.26], [-11.27, 8.04, 24.04], [-8.18, 10.18, 23.95], [-10.98, 10.35, 6.96], [-0.97, 3.6, 6.95], [-12.29, 9.3, 7.94], [-1.13, 2.32, 7.69], [-12.08, 11.35, 8.57], [0.1, 2.61, 8.59], [-13.69, 9.68, 9.28], [1.72, 4.28, 9.29], [1.46, 2.33, 10.04], [-0.0, 0.0, 10.07], [-0.15, 1.22, 10.85], [-11.81, 12.73, 10.84], [0.47, 3.43, 11.45], [-12.44, 10.53, 11.45], [-1.13, 2.33, 12.24], [-12.29, 9.3, 12.24], [-0.85, 4.25, 13.02], [-11.11, 9.7, 13.02], [-12.25, 12.03, 13.65], [0.28, 1.93, 13.65], [0.0, 0.0, 14.43], [1.45, 2.33, 14.43], [1.3, 3.56, 15.22], [-13.26, 10.4, 15.22], [-10.68, 10.4, 15.84], [-1.29, 3.56, 15.84], [-12.29, 9.3, 16.63], [-1.13, 2.33, 16.63], [-12.01, 11.23, 17.41], [0.04, 2.72, 17.41], [-13.7, 9.7, 18.03], [1.73, 4.25, 18.03], [1.45, 2.33, 18.82], [0.0, 0.0, 18.82], [-0.16, 1.23, 19.61], [-11.81, 12.73, 19.61], [0.51, 3.41, 20.25], [-12.45, 10.53, 20.25], [-1.12, 2.3, 21.01], [-12.3, 9.3, 21.03], [-0.8, 4.27, 21.81], [-11.14, 9.69, 21.84], [-12.18, 12.04, 22.42], [0.22, 1.98, 22.48], [-14.8, 9.31, 23.26], [1.48, 2.38, 23.2], [1.42, 3.61, 23.99], [-13.26, 10.46, 23.96], [-1.28, 1.04, 6.96], [-3.23, 8.25, 6.95], [0.32, 4.65, 7.94], [-3.4, 6.98, 7.69], [-2.37, 2.05, 8.57], [-2.17, 7.26, 8.59], [-1.08, 5.03, 9.28], [-3.46, 4.28, 9.29], [-3.72, 2.33, 10.04], [-2.27, 4.65, 10.07], [-2.41, 5.88, 10.85], [-2.11, 3.43, 10.84], [-4.7, 3.43, 11.45], [0.17, 5.88, 11.45], [-3.4, 6.98, 12.24], [0.32, 4.65, 12.24], [-6.03, 4.25, 13.02], [1.5, 5.05, 13.02], [-2.54, 2.72, 13.65], [-1.98, 6.58, 13.65], [-2.26, 4.65, 14.43], [-0.81, 6.98, 14.43], [-3.88, 3.56, 15.22], [-0.65, 5.75, 15.22], [-0.98, 1.09, 15.84], [-3.55, 8.21, 15.84], [0.32, 4.65, 16.63], [-3.4, 6.98, 16.63], [-2.31, 1.93, 17.41], [-2.22, 7.38, 17.41], [-1.09, 5.05, 18.03], [-3.44, 4.25, 18.03], [-0.81, 6.98, 18.82], [-2.26, 4.65, 18.82], [-2.42, 5.89, 19.62], [-2.11, 3.43, 19.62], [-4.7, 3.43, 20.25], [0.19, 5.87, 20.24], [-3.4, 6.98, 21.01], [0.4, 4.65, 21.02], [-6.05, 4.26, 21.8], [1.54, 5.05, 21.82], [-2.47, 2.69, 22.48], [-2.02, 6.73, 22.51], [-2.15, 4.72, 23.1], [-3.67, 2.44, 23.33], [-3.53, 3.78, 24.06], [-0.81, 5.86, 24.12], [-3.02, 5.38, 43.37], [-4.47, 3.05, 43.45], [-4.47, 3.05, 40.6], [-3.02, 5.38, 40.57], [-3.02, 5.38, 37.74], [-4.48, 3.06, 37.74], [-4.48, 3.06, 34.89], [-3.02, 5.38, 34.89], [-3.02, 5.38, 32.03], [-4.48, 3.06, 32.03], [-4.5, 2.99, 29.29], [-3.02, 5.3, 29.32], [-3.16, 5.26, 26.55], [-4.66, 2.96, 26.65], [-7.98, 8.48, 43.37], [-9.43, 6.15, 43.45], [-9.43, 6.16, 40.6], [-7.98, 8.48, 40.57], [-7.98, 8.48, 37.74], [-9.44, 6.16, 37.74], [-9.44, 6.16, 34.89], [-7.98, 8.48, 34.89], [-7.98, 8.48, 32.03], [-9.44, 6.16, 32.03], [-9.35, 6.24, 29.1], [-7.98, 8.62, 29.16], [-7.48, 8.66, 25.99], [-9.1, 6.39, 26.29], [-6.95, 4.6, 43.37], [-5.5, 6.93, 43.45], [-5.49, 6.93, 40.6], [-6.95, 4.61, 40.57], [-6.96, 4.61, 37.74], [-5.5, 6.93, 37.74], [-5.5, 6.93, 34.89], [-6.96, 4.61, 34.89], [-6.96, 4.61, 32.03], [-5.5, 6.93, 32.03], [-5.48, 7.02, 29.28], [-6.94, 4.69, 29.32], [-6.76, 4.77, 26.53], [-5.27, 7.05, 26.66], [-12.93, 11.58, 43.37], [-14.39, 9.26, 43.45], [-14.39, 9.26, 40.6], [-12.94, 11.59, 40.57], [-12.94, 11.58, 37.74], [-14.39, 9.26, 37.74], [-14.39, 9.26, 34.89], [-12.94, 11.58, 34.89], [-12.94, 11.58, 32.03], [-14.39, 9.26, 32.03], [-14.45, 9.22, 29.03], [-12.93, 11.51, 29.04], [-13.19, 11.55, 26.01], [-14.57, 9.14, 25.94], [-11.91, 7.7, 43.37], [-10.46, 10.03, 43.45], [-10.45, 10.03, 40.6], [-11.91, 7.71, 40.57], [-11.91, 7.71, 37.74], [-10.46, 10.03, 37.74], [-10.46, 10.03, 34.89], [-11.91, 7.71, 34.89], [-11.91, 7.71, 32.03], [-10.46, 10.03, 32.03], [-10.42, 10.04, 29.08], [-11.93, 7.75, 29.06], [-11.69, 7.68, 26.18], [-10.38, 10.11, 25.75], [-1.99, 1.5, 43.37], [-0.54, 3.83, 43.45], [-0.54, 3.83, 40.6], [-2.0, 1.51, 40.57], [-2.0, 1.5, 37.74], [-0.54, 3.83, 37.74], [-0.54, 3.83, 34.89], [-2.0, 1.5, 34.89], [-2.0, 1.5, 32.03], [-0.54, 3.83, 32.03], [-0.61, 3.72, 29.11], [-2.01, 1.37, 29.17], [0.47, 6.02, 26.21], [-0.85, 3.6, 26.3]], "relaxed_positions_A": [[-3.54, 5.69, 6.96], [-8.41, 8.25, 6.95], [-4.85, 4.65, 7.94], [-8.57, 6.98, 7.69], [-4.64, 6.7, 8.57], [-7.34, 7.26, 8.59], [-6.25, 5.03, 9.28], [-5.72, 8.93, 9.29], [-5.98, 6.98, 10.04], [-7.44, 4.65, 10.07], [-7.59, 5.88, 10.85], [-4.38, 8.08, 10.84], [-6.96, 8.08, 11.45], [-5.0, 5.88, 11.45], [-8.57, 6.98, 12.24], [-4.85, 4.65, 12.24], [-8.29, 8.9, 13.02], [-3.68, 5.05, 13.02], [-4.81, 7.38, 13.65], [-7.16, 6.58, 13.65], [-7.44, 4.65, 14.43], [-5.98, 6.98, 14.43], [-6.14, 8.21, 15.22], [-5.83, 5.75, 15.22], [-3.24, 5.75, 15.84], [-8.73, 8.21, 15.84], [-4.85, 4.65, 16.63], [-8.57, 6.98, 16.63], [-4.57, 6.58, 17.41], [-7.39, 7.38, 17.41], [-6.26, 5.05, 18.03], [-5.7, 8.9, 18.03], [-5.98, 6.98, 18.82], [-7.44, 4.65, 18.82], [-7.59, 5.88, 19.6], [-4.38, 8.07, 19.62], [-6.98, 8.09, 20.2], [-5.01, 5.88, 20.25], [-8.59, 7.0, 21.0], [-4.83, 4.65, 21.02], [-8.36, 8.89, 21.75], [-3.61, 5.05, 21.77], [-4.75, 7.23, 22.55], [-7.2, 6.61, 22.42], [-4.63, 9.26, 23.07], [-6.07, 6.92, 23.34], [-6.05, 8.23, 24.02], [-6.26, 5.62, 24.12], [-8.72, 5.69, 6.96], [-10.67, 12.91, 6.95], [-7.12, 9.3, 7.94], [-10.83, 11.63, 7.69], [-9.81, 6.7, 8.57], [-9.6, 11.91, 8.59], [-8.51, 9.68, 9.28], [-10.9, 8.93, 9.29], [-11.16, 6.98, 10.04], [-9.7, 9.3, 10.07], [-9.85, 10.53, 10.85], [-9.55, 8.08, 10.84], [-12.14, 8.08, 11.45], [-7.27, 10.53, 11.45], [-10.83, 11.63, 12.24], [-7.12, 9.3, 12.24], [-13.46, 8.9, 13.02], [-5.94, 9.7, 13.02], [-9.98, 7.38, 13.65], [-9.42, 11.23, 13.65], [-9.7, 9.3, 14.43], [-8.25, 11.63, 14.43], [-11.31, 8.21, 15.22], [-8.09, 10.4, 15.22], [-8.41, 5.75, 15.84], [-10.99, 12.86, 15.84], [-7.12, 9.3, 16.63], [-10.83, 11.63, 16.63], [-9.75, 6.58, 17.41], [-9.66, 12.03, 17.41], [-8.53, 9.7, 18.03], [-10.88, 8.9, 18.03], [-8.25, 11.63, 18.82], [-9.7, 9.3, 18.82], [-9.86, 10.52, 19.6], [-9.55, 8.07, 19.59], [-12.13, 8.07, 20.24], [-7.3, 10.55, 20.23], [-10.82, 11.62, 21.02], [-7.19, 9.3, 20.99], [-13.46, 8.9, 21.82], [-5.97, 9.69, 21.75], [-9.91, 7.3, 22.5], [-9.47, 11.2, 22.45], [-9.84, 9.27, 23.26], [-8.24, 11.47, 23.27], [-11.27, 8.02, 24.03], [-8.19, 10.16, 23.94], [-10.98, 10.35, 6.96], [-0.97, 3.6, 6.95], [-12.29, 9.3, 7.94], [-1.13, 2.32, 7.69], [-12.08, 11.35, 8.57], [0.1, 2.61, 8.59], [-13.69, 9.68, 9.28], [1.72, 4.28, 9.29], [1.46, 2.33, 10.04], [-0.0, 0.0, 10.07], [-0.15, 1.22, 10.85], [-11.81, 12.73, 10.84], [0.47, 3.43, 11.45], [-12.44, 10.53, 11.45], [-1.13, 2.33, 12.24], [-12.29, 9.3, 12.24], [-0.85, 4.25, 13.02], [-11.11, 9.7, 13.02], [-12.25, 12.03, 13.65], [0.28, 1.93, 13.65], [0.0, 0.0, 14.43], [1.45, 2.33, 14.43], [1.3, 3.56, 15.22], [-13.26, 10.4, 15.22], [-10.68, 10.4, 15.84], [-1.29, 3.56, 15.84], [-12.29, 9.3, 16.63], [-1.13, 2.33, 16.63], [-12.01, 11.23, 17.41], [0.04, 2.72, 17.41], [-13.7, 9.7, 18.03], [1.73, 4.25, 18.03], [1.45, 2.33, 18.82], [0.0, 0.0, 18.82], [-0.15, 1.23, 19.6], [-11.81, 12.73, 19.6], [0.5, 3.42, 20.24], [-12.45, 10.53, 20.24], [-1.12, 2.31, 21.01], [-12.3, 9.3, 21.03], [-0.81, 4.27, 21.8], [-11.14, 9.69, 21.83], [-12.18, 12.03, 22.42], [0.22, 1.97, 22.46], [-14.81, 9.31, 23.25], [1.48, 2.37, 23.2], [1.41, 3.6, 23.97], [-13.28, 10.45, 23.94], [-1.28, 1.04, 6.96], [-3.23, 8.25, 6.95], [0.32, 4.65, 7.94], [-3.4, 6.98, 7.69], [-2.37, 2.05, 8.57], [-2.17, 7.26, 8.59], [-1.08, 5.03, 9.28], [-3.46, 4.28, 9.29], [-3.72, 2.33, 10.04], [-2.27, 4.65, 10.07], [-2.41, 5.88, 10.85], [-2.11, 3.43, 10.84], [-4.7, 3.43, 11.45], [0.17, 5.88, 11.45], [-3.4, 6.98, 12.24], [0.32, 4.65, 12.24], [-6.03, 4.25, 13.02], [1.5, 5.05, 13.02], [-2.54, 2.72, 13.65], [-1.98, 6.58, 13.65], [-2.26, 4.65, 14.43], [-0.81, 6.98, 14.43], [-3.88, 3.56, 15.22], [-0.65, 5.75, 15.22], [-0.98, 1.09, 15.84], [-3.55, 8.21, 15.84], [0.32, 4.65, 16.63], [-3.4, 6.98, 16.63], [-2.31, 1.93, 17.41], [-2.22, 7.38, 17.41], [-1.09, 5.05, 18.03], [-3.44, 4.25, 18.03], [-0.81, 6.98, 18.82], [-2.26, 4.65, 18.82], [-2.41, 5.89, 19.6], [-2.11, 3.43, 19.61], [-4.69, 3.42, 20.24], [0.18, 5.87, 20.23], [-3.39, 6.97, 21.02], [0.38, 4.65, 21.01], [-6.04, 4.25, 21.81], [1.54, 5.06, 21.8], [-2.47, 2.71, 22.46], [-2.02, 6.7, 22.51], [-2.13, 4.71, 23.14], [-3.67, 2.45, 23.32], [-3.56, 3.79, 24.03], [-0.76, 5.87, 24.09], [-3.06, 5.38, 43.35], [-4.52, 3.06, 43.43], [-4.52, 3.06, 40.58], [-3.07, 5.39, 40.55], [-3.07, 5.39, 37.72], [-4.52, 3.06, 37.72], [-4.52, 3.06, 34.86], [-3.07, 5.39, 34.86], [-3.07, 5.39, 32.01], [-4.52, 3.06, 32.01], [-4.56, 3.0, 29.27], [-3.06, 5.29, 29.28], [-3.24, 5.27, 26.56], [-4.72, 2.96, 26.6], [-8.02, 8.48, 43.35], [-9.48, 6.16, 43.43], [-9.48, 6.16, 40.58], [-8.03, 8.49, 40.55], [-8.03, 8.49, 37.72], [-9.48, 6.16, 37.72], [-9.48, 6.16, 34.86], [-8.03, 8.49, 34.86], [-8.03, 8.49, 32.01], [-9.48, 6.16, 32.01], [-9.39, 6.25, 29.1], [-8.02, 8.64, 29.11], [-7.52, 8.67, 26.01], [-9.13, 6.41, 26.26], [-7.0, 4.61, 43.35], [-5.54, 6.93, 43.43], [-5.54, 6.93, 40.58], [-7.0, 4.61, 40.55], [-7.0, 4.61, 37.72], [-5.55, 6.94, 37.72], [-5.55, 6.94, 34.86], [-7.0, 4.61, 34.86], [-7.0, 4.61, 32.01], [-5.55, 6.94, 32.01], [-5.54, 7.02, 29.28], [-6.99, 4.7, 29.29], [-6.81, 4.77, 26.55], [-5.33, 7.05, 26.64], [-12.98, 11.58, 43.35], [-14.44, 9.26, 43.43], [-14.43, 9.26, 40.58], [-12.98, 11.59, 40.55], [-12.99, 11.59, 37.72], [-14.44, 9.26, 37.72], [-14.44, 9.26, 34.86], [-12.99, 11.59, 34.86], [-12.99, 11.59, 32.01], [-14.44, 9.26, 32.01], [-14.49, 9.23, 29.07], [-12.99, 11.52, 28.99], [-13.24, 11.56, 26.01], [-14.61, 9.16, 25.95], [-11.96, 7.71, 43.35], [-10.5, 10.04, 43.43], [-10.5, 10.04, 40.58], [-11.96, 7.71, 40.55], [-11.96, 7.71, 37.72], [-10.51, 10.04, 37.72], [-10.51, 10.04, 34.86], [-11.96, 7.71, 34.86], [-11.96, 7.71, 32.01], [-10.51, 10.04, 32.01], [-10.47, 10.06, 29.15], [-11.97, 7.76, 29.03], [-11.75, 7.74, 26.18], [-10.44, 10.16, 25.66], [-2.04, 1.51, 43.35], [-0.59, 3.83, 43.43], [-0.58, 3.83, 40.58], [-2.04, 1.51, 40.55], [-2.04, 1.51, 37.72], [-0.59, 3.83, 37.72], [-0.59, 3.83, 34.86], [-2.04, 1.51, 34.86], [-2.04, 1.51, 32.01], [-0.59, 3.83, 32.01], [-0.66, 3.73, 29.11], [-2.07, 1.37, 29.11], [0.43, 6.01, 26.19], [-0.94, 3.62, 26.18]], "largest_force_eV_per_A": 0.056}, "run_times": ["structure search with the learned potential PET-MAD and D3 (276 atoms): 602 s on 16 vCPUs (AMD EPYC).", "r²SCAN+rVV10 potentials and edges of a bulk crystal in our DFT code, 2 runs (2 to 12 atoms): 4 to 7 s each on 16 vCPUs (AMD EPYC).", "HSE06 band edges of a bulk crystal in our DFT code, 2 runs (2 to 12 atoms): 8 to 10 s each on 16 vCPUs (AMD EPYC, Intel Xeon).", "r²SCAN+rVV10 relaxation of a slab in our DFT code, 3 runs (84 to 276 atoms): 129 to 2,677 s each on 16 vCPUs (AMD EPYC, Intel Xeon).", "r²SCAN+rVV10 single point of a slab in our DFT code, 3 runs (84 to 276 atoms): 83 to 756 s each on 16 vCPUs (AMD EPYC, Intel Xeon)."]}